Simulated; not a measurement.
{"formula": "FrSr2AtO6", "space_group": "R3", "property": "Bader charges", "method": {"name": "r²SCAN, with Bader's analysis of the density", "program": "our DFT code", "known_error": "In our tests on over 100 crystals, our DFT code's and VASP's mean charges of an element differed by 0.01 e in the median, and by about 0.3 e at most, in perchlorates, where our DFT code's match a calculation with all the electrons."}, "notes": ["A Bader charge is not an oxidation state: in a salt it's usually smaller, and in an alloy it also counts how the atoms share the space.", "Our own script averages the atoms' charges, and gives any maximum of the density on a bond between two like atoms of a non-metal or metalloid to those atoms.", "The values leave out spin–orbit coupling.", "The remaining notes are on the crystal's structure and ground state.", "Nearly all the compounds of At and Fr from which the hull is built are copies of like elements' compounds, so a missing competing phase is likelier than usual.", "Spin–orbit coupling, left out unless a result names it, is strong in At. In our r²SCAN tests it raised four astatides' formation energies by 0.2 eV per At atom, lowered KAtF₄'s by as much, and narrowed the astatides' gaps by up to 0.9 eV.", "The gap in r²SCAN is typically 20 to 30% too narrow, by our tests."], "values": {"mean_charges_e": {"Fr": 0.87, "Sr": 1.64, "At": 3.26, "O": -1.24}, "mean_basin_volumes_Å3": {"Fr": 37.5, "Sr": 18.1, "At": 11.7, "O": 17.5}}, "structure": {"cell": {"a": 6.247, "c": 17.013}, "sites": [["Fr", "3a", 0, 0, 0], ["Sr", "3a", 0, 0, 0.216], ["Sr", "3a", 0, 0, 0.7417], ["At", "3a", 0, 0, 0.5431], ["O", "9b", 0.032, 0.287, 0.4803], ["O", "9b", 0.1322, 0.7452, 0.284]], "relaxed_in": "r²SCAN", "starting_structure": "a guess, made by putting other elements into another crystal's structure, with its cell estimated from like compounds, by learned potentials and a fit to DFT's volumes"}, "ground_state": {"method": "r²SCAN", "program": "our DFT code", "energy_above_hull_meV_per_atom": 57, "magnetic_order": "none"}, "run_times": {"this_property": ["Our DFT code, r²SCAN single point with Bader charges (10 atoms, 6×6×6 k-mesh): 32 s on 4 vCPUs (Intel Xeon)."]}}